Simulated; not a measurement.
{"property": "local vibrational modes of a defect", "host": "polar orthorhombic HfO₂", "formula": "HfO2", "defect": "La on a site of Hf paired with N on a site of O", "symbol": "La_Hf–N_O", "charge": "+2", "space_group_of_the_host": "Pca2_1", "series": ["Local modes of N on a site of O paired with another defect, in polar orthorhombic HfO₂", "Local modes of La_Hf–N_O in polar orthorhombic HfO₂, by charge", "Local modes of La_Hf–N_O(+2) across hosts"], "method": "Every value is calculated by DFT, and not measured, in the plane-wave PAW program VASP 6.6.1, and is in the meta-GGA r²SCAN unless it's under another method's name. The cell has 96 sites, on the lattice of r²SCAN in our DFT code, with one mean-value k-point, a cutoff of 500 eV and the PAW files Hf_sv_GW, La_GW, N_GW_new and O_GW_new. Its charge has a uniform background, and its forces no correction for that. Each run began with a rough one in PBEsol, from neutral atoms, whose mismatch in charge can set off a BRMIX warning there. The form and spin that it starts from were the lowest at this charge in HSE06, in a search of many sites, shapes and spins in our DFT code, on an earlier build, in which this charge is stable for some Fermi levels. That leaves out states whose carrier spreads into the host's bands. Such a search misses a lower form in about 4% of cases. r²SCAN relaxed that start, and moved the light atom (N#1) by ±0.02 Å along three axes. The other force constants began as the perfect supercell's in r²SCAN, with guessed springs for new bonds. Those that a local mode needs were then calculated, by further moves along it, until at least 95% of it lay along calculated moves. That analysis is by our own code. To compare methods, the screened hybrid HSE06 and the GGAs PBEsol and RPBE were each set to relax the defect in that cell, and to move it there along the highest of those modes, up to three (only the highest of a degenerate set), allowing for a small change in their shape. All keep that one lattice. Each method's own would change its values. There is no dispersion term, spin–orbit coupling, temperature or zero-point expansion of the lattice.", "lab_check": "For modes of heavier atoms, r²SCAN passed a check against 45 measured lines in semiconductors, with none in an oxide. It found no mode for one. Its harmonic values of the rest were 2.0% off on average and 9% at worst, and its changes between defects in one host were 8% off, with the right sign in 269 of the 270 that were over 3%. HSE06 was about 2% off, and PBEsol and RPBE 3 to 4% too low. Over both H and heavier atoms, 45 isotope shifts were 4.6% off. Most of the measured lines were read in abstracts, reviews and tables, and no mode in a gap of the host's bands was among them.", "known_error": "In 95 defects in oxides, nitrides and other crystals with wide gaps, a cell of about twice this size changed local modes by 0.5% on average and 2.6% at most, but for one that relaxed otherwise. A 2×2×2 k-mesh changed those of about 120 defects by 0.2% on average and 3% at most. Harder PAW files at 950 eV changed 115 defects' modes by 0.5% on average and 7% at most. Moving every atom changed three defects' by at most 0.2%. A mode near a band's edge can count as local in one cell and not in another, and one can be missed if it's weakly localised, above all in a gap, or if it lies mostly on a displaced neighbour. Under 1,000 cm⁻¹ HSE06's values, which come from its forces, are now and then rough. ", "definitions": "A local mode here lies outside the perfect crystal's phonon bands (over 1% above their top, or in a gap and 2.5% clear of them), and has at least 30% of its kinetic energy on the light atoms and their neighbours. The defect's other atoms may have modes of their own, which are given apart, and only where they were calculated and lie over 2% above the bands. The point group is that of the atoms within about 3 Å of the defect, to 0.05 Å. Modes that it makes degenerate are given as one, at their mean, since the cell's shape and its k-points can split them, and can lower the point group too. Wavenumbers are harmonic unless they're called anharmonic, and are for each element's commonest isotope. Whether a mode shows in infrared absorption or Raman scattering isn't calculated. A light atom's force constants and own wavenumbers are with every other atom held, along its three principal axes, and aren't lines of a spectrum. Its quartiles are those of the wavenumbers among which its kinetic energy along that axis is shared once all atoms move. Inside the host's bands these are rough, since they rest mostly on the perfect crystal's force constants, and are no sharp lines. A small v is a vacancy.", "structure_in_r²SCAN": {"shape": "One La lies on a 7-fold site of Hf, with 7 O at 2.23 to 2.73 Å and 1 N at 2.43 Å. One N lies between the sites, with 2 O at 1.45 to 1.48 Å, 2 Hf at 2.18 to 2.56 Å and 1 La at 2.43 Å. A 3-fold site of O is empty, 1.88 Å from the La and 1.50 Å from the N. Those two atoms are 2.43 Å apart.", "point_group": "C1", "atoms_Å": {"N#1": "0.000 0.000 0.000", "O#2": "0.487 1.335 -0.291", "O#3": "1.187 -0.875 -0.065", "Hf#4": "-0.883 0.489 -1.932", "La#5": "-0.748 -2.110 0.937", "Hf#6": "2.269 0.570 1.032"}, "largest_force_left_eV/Å": 0.006}, "electrons_in_r²SCAN": {"net_spin_μB": 0, "least_gap_within_one_spin_at_the_k_point_eV": 4.12, "energies_of_other_net_spins_above_it_unrelaxed_eV": {"2 μB": 3.77}}, "top_of_the_host's_phonon_bands_in_r²SCAN": "786 cm⁻¹, from the force constants of a perfect cell of 144 sites. Those lack the long-range field of the longest longitudinal optical waves, which may lie higher, or in a gap. Without that field a gap among the optical bands can also close, and a mode in it then isn't listed.", "local_modes": [{"r²SCAN_wavenumber_cm⁻¹": 934, "degeneracy": 1, "lies": "19% above the host's phonon bands", "motion": "It mainly stretches O#2–N#1.", "shares_of_its_kinetic_energy": {"N#1": 0.59, "O#2": 0.32, "O#3": 0.08}, "moves_for_a_longest_of_1": {"N#1": "-0.74 -0.64 0.21", "O#2": "0.34 0.58 -0.15", "O#3": "0.33 -0.07 -0.05"}, "changes_of_bonds_with_those_moves": {"N#1–O#2": 1.57, "N#1–O#3": 0.53, "N#1–La#5": -0.89, "N#1–Hf#6": 0.71}, "isotopes_in_r²SCAN": [{"change": "¹⁵N in place of ¹⁴N at N#1", "wavenumber_cm⁻¹": 916, "shift_cm⁻¹": -18.2}, {"change": "¹⁸O in place of ¹⁶O at O#2", "wavenumber_cm⁻¹": 917, "shift_cm⁻¹": -16.5}], "by_method_cm⁻¹": {"r²SCAN": 934, "HSE06": 996, "PBEsol": 914, "RPBE": 907}, "methods'_range_as_%_of_their_mean": 9.5}], "light_atoms_in_r²SCAN": [{"atom": "N#1", "neighbours_Å": {"O#2": 1.451, "O#3": 1.476, "Hf#4": 2.18, "La#5": 2.426, "Hf#6": 2.557}, "principal_axes": [{"axis": "-0.64 -0.73 0.24", "force_constant_eV/Å²": 29.9, "own_wavenumber_cm⁻¹": 762, "quartiles_cm⁻¹": [380, 930, 930]}, {"axis": "-0.76 0.54 -0.36", "force_constant_eV/Å²": 21.5, "own_wavenumber_cm⁻¹": 646, "quartiles_cm⁻¹": [360, 780, 790]}, {"axis": "-0.13 0.41 0.90", "force_constant_eV/Å²": 11.2, "own_wavenumber_cm⁻¹": 466, "quartiles_cm⁻¹": [380, 480, 510]}]}], "bonds_by_method_Å": {"mean from N#1 to O#2 and O#3": {"r²SCAN": 1.463, "HSE06": 1.438, "PBEsol": 1.456, "RPBE": 1.472}}, "host_crystal": {"primitive_cell_Å": ["0.0000 5.0301 0.0000", "0.0000 0.0000 5.0588", "5.2461 0.0000 0.0000"], "supercell_matrices": {"96 sites": [[0, 0, 2], [1, 2, 0], [-2, 0, 1]]}}, "run_times": ["r²SCAN relaxation, force constants and local modes, in VASP, in the small cell (96 atoms): 3,879 s on 16 vCPUs (AMD EPYC).", "HSE06 relaxation and displacements, in VASP, in the small cell (96 atoms): 7,602 s on 32 vCPUs (Intel Xeon).", "PBEsol relaxation and displacements, in VASP, in the small cell (96 atoms): 1,095 s on 16 vCPUs (Intel Xeon).", "RPBE relaxation and displacements, in VASP, in the small cell (96 atoms): 1,811 s on 16 vCPUs (AMD EPYC).", "r²SCAN single point at another spin, in VASP, in the small cell (96 atoms): 293 s on 32 vCPUs (Intel Xeon)."]}